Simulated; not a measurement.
{"film": "amorphous InGaZnO₄ (cooled at 3 K/ps)", "defect": "one Cl in place of an O", "method": "Plane-wave PAW DFT in our DFT code, at the one k-point (¼, ¼, ¼) and at the film's own fixed lattice. r²SCAN found the structures, with the middle of a smooth cutoff at 330 eV in the searches and then at 540 eV. HSE06, DD-PBE0 and HISS are single points at those structures, at 510 eV. DD-PBE0 has 1/ε∞ = 0.275 of exact exchange, by the film's calculated ε∞, and HISS is a double range-separated hybrid. An even number of electrons was relaxed without spin, and then tested for a lower magnetic state in r²SCAN, but not in the hybrids. \"HSE06, relaxed\" is no single point, but has each structure converged again in HSE06. At each charge DFT relaxed starting structures about the site. Where a first round of those gave a form of the wanted sort, with an even number of electrons, a learned potential proposed more. The lowest form of that sort was taken, which needn't be the lowest in the cell. Where hops were searched, it then settled, step by step, into any lower minimum that it reaches with its charge kept, either over less than 0.2 eV or, if that minimum is no hop away, by a way no higher than its lowest hop. The film wasn't annealed about it. At +1 it's the ion Cl⁻ at the chosen O's site, or within 2.5 Å of it. At −1, r²SCAN searched for a form that traps two further electrons on metals, of which one lies within 4.2 Å of that site or of the ion. Where there is none, or the level (+1/−1) lies over the conduction edge, it's a shallow donor as far as this search shows, and any such trap is at most metastable. Its starts had the ion at or beside its site, so that form and level are for an ion that has had no time to diffuse away. Parting into a neutral vacancy and a distant ion is often lower, and is estimated apart, where both were calculated. That adds the vacancy's formation energy to that of the added ion that is its cell's lowest in r²SCAN, with no interaction or barrier. Charge 0 wasn't searched, since all three traps of one electron that we tested gave it to the band in a larger cell. A hop moves the defect by over 1.5 Å, or changes which anions are bonded to each other. It keeps its charge all the way, and in r²SCAN has a barrier back of at least 0.15 eV. Ways on which the charge leaves for a band weren't aimed at, and don't count. A move of under 2.5 Å counts only if the ion both loses a metal and gains one. Changing places with an O was hardly searched. A hop may only cross the void that it's in, and leaving that can take several times as much, so the lowest doesn't show how mobile it is. Its hops were aimed at places between the film's atoms. Most leave its own site vacant, though an O may move in. Those by way of a second vacancy, which may be far lower, weren't searched. A hop's barrier is r²SCAN's highest saddle over the start, with no zero-point energy or correction for images. Where it has several, those within 0.1 eV of that one were tested too, and some lower ones, as where its prefactor is large. Its rate adds the waiting time over any of them that lengthens the wait by a quarter or more in some method. An untested one may still be the slowest. A rate is along that one way, and counts no time in any minimum but the start. A hop's end may fall further. A single hop may be undone, so these aren't the activation energies of diffusion. Rates are from harmonic transition-state theory with quantum modes and no thermal expansion, times Skodje and Truhlar's tunnelling factor for a parabolic barrier. A prefactor is one saddle's rate divided by exp(−barrier/kT), so it includes the zero-point energy, which the barrier leaves out. Every method's rate has r²SCAN's prefactor, in which any other mode within 15 cm⁻¹ of zero counts as 15. A hop is a site's lowest of its sort in r²SCAN, even where the defect would sooner ionise. A site has no value where none of that sort was converged, and may have none where its search suggests a lower one, so those that have one needn't be typical. Nor has it one in a method in which the hop is shallow, with a filled level at its start or a counted saddle over the conduction edge or within 0.3 eV of it. Of a site's hops that end with the same sort of bonds among anions, only the lowest counts, and none does where a lower way was left unjoined. Two sites that lead to one form and hop count once. Each quantity is over the sites that have it in all the methods shown, if there are at least four, and a method that lacks over a fifth of its sites isn't shown. Any groups are by the metals about the defect's anion at the start.", "film's_making": "The film is modelled by 8 cubic, periodic and stoichiometric cells of 168 atoms, with no surface and no hydrogen of their own. A learned potential cooled each from a melt, at 3 K/ps from 1,900 to 700 K, at no pressure. r²SCAN relaxed the cells to zero pressure, though a cube keeps a shear stress of about 1 GPa, and aged them: it put a vacancy (neutral, and +2) or a proton at each O, or a hydride beside each metal atom, relaxed, undid that and relaxed again, and kept any form that was over 0.04 eV lower with no O–O or metal–metal bond. A wider search can still find lower ones. A sputtered or ALD film isn't made so, and its structure may differ.", "known_errors": {"hops": "At 14 sites of seven such defects in two compositions, r²SCAN's search was repeated with about twice the starts and paths. Two, of F and Cl in an O's place, found lower starts and hadn't ended. Of the others' 14 lowest barriers, eight stayed within 0.05 eV, and six fell, by 3 to 23%, so a lower hop is often missed. Converged again in cells four times as large, in r²SCAN at the lower cutoff, 13 barriers moved by 0.06 eV (root mean square; 4% of their mean), and one of them by about 20%. Another, which moves 26 atoms, didn't converge there. At the same structures, 94 r²SCAN barriers, none of them O₂'s, differed in VASP by 0.05 eV (root mean square; 4% of their mean), and the oxide ion's by 9%. Against the RPA at the same structures, 131 barriers of F, Cl, N₂ and the oxide ion differed by 8% in r²SCAN, 4% in HSE06, 5% in DD-PBE0 and 14% in HISS (root mean squares, over their mean of 1.3 eV). These defects' prefactors weren't tested, and nor was the harmonic approximation."}, "lab_check": {"hops": "We know of no measured barrier or rate that is surely this defect's, so these values are unchecked."}, "density_g/cm³": 5.88, "sites": "8 in 8 cells, each an O that was chosen at random, apart from its cell's others", "of_which_are_in_a_lower_form_of_their_cell,_to_which_the_defect_led,_and_needn't_be_typical": 1, "sites_at_which_a_hop_was_found,_by_charge": {"+1": 8}, "the barrier of the lowest hop found at charge +1 (Cl moves to another place), in eV": {"sites": 4, "mean": {"r²SCAN": 1.8, "HSE06": 1.88, "DD-PBE0": 1.9, "HISS": 2.02, "HSE06, relaxed": 1.88}, "standard_deviation": {"r²SCAN": 0.56, "HSE06": 0.56, "DD-PBE0": 0.57, "HISS": 0.62, "HSE06, relaxed": 0.57}, "least": {"r²SCAN": 0.96, "HSE06": 1.04, "DD-PBE0": 1.05, "HISS": 1.11, "HSE06, relaxed": 1.03}, "most": {"r²SCAN": 2.14, "HSE06": 2.28, "DD-PBE0": 2.31, "HISS": 2.49, "HSE06, relaxed": 2.29}, "note": "Those that have it needn't be typical."}, "log10 of the rate per second of the lowest hop found at charge +1 (Cl moves to another place), at 100 °C": {"sites": 4, "mean": {"r²SCAN": -10.8, "HSE06": -11.9, "DD-PBE0": -12.2, "HISS": -13.7, "HSE06, relaxed": -11.9}, "standard_deviation": {"r²SCAN": 7.5, "HSE06": 7.5, "DD-PBE0": 7.7, "HISS": 8.3, "HSE06, relaxed": 7.6}}, "log10 of the rate per second of the lowest hop found at charge +1 (Cl moves to another place), at 250 °C": {"sites": 4, "mean": {"r²SCAN": -3.9, "HSE06": -4.6, "DD-PBE0": -4.8, "HISS": -6.0, "HSE06, relaxed": -4.6}, "standard_deviation": {"r²SCAN": 5.3, "HSE06": 5.3, "DD-PBE0": 5.4, "HISS": 5.9, "HSE06, relaxed": 5.4}}, "log10 of the rate per second of the lowest hop found at charge +1 (Cl moves to another place), at 400 °C": {"sites": 4, "mean": {"r²SCAN": 0.0, "HSE06": -0.6, "DD-PBE0": -0.8, "HISS": -1.7, "HSE06, relaxed": -0.6}, "standard_deviation": {"r²SCAN": 4.1, "HSE06": 4.1, "DD-PBE0": 4.2, "HISS": 4.5, "HSE06, relaxed": 4.1}}}